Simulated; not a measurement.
{"formula": "ScSiSe3", "space_group": "R-3", "property": "phonon spectrum", "method": {"name": "harmonic phonons by finite displacements in r²SCAN+rVV10", "program": "The DFT code for the forces and phonopy 4.13 for the interpolation, with our own scripts for the force constants and sums", "known_error": "In our tests of r²SCAN on insulators without moments, the highest optical frequency at Γ, without any longitudinal shift, was typically 1.3% from the measured one (91 crystals) and the entropy at 298 K 1.2% (62), with nine in ten within about 6 and 4%, but one soft polar mode was 30% too low."}, "notes": ["The force constants are from frozen waves at 4 distinct wavevectors, on a superlattice that is at least 12 Å across.", "The LO–TO splitting is from Born charges and ε∞ found by perturbation theory with r²SCAN.", "The sums over the modes are given whether or not the crystal survives to each temperature, and leave out anharmonicity and thermal expansion.", "An instability between the calculated wavevectors could be missed, as could a weak one to a uniform strain.", "The Debye temperature is that of a Debye spectrum with the same mean frequency, and can lie far from the usual one, which rests on the sound waves.", "The dispersion's lines are in the reciprocal axes of the conventional cell, and run from Γ up to the wave that doubles the primitive cell. A point with * is interpolated, which is least sure for the lowest branches, and can make a real mode imaginary. At ζ = 0 the longitudinal modes have their shift for that direction.", "Wavevectors q are in the reciprocal axes of the conventional cell.", "The remaining notes are on the crystal's structure and ground state.", "The gap in r²SCAN+rVV10 is typically 20 to 30% too narrow, by our tests."], "caution": "Some of these results are doubtful; see the notes after them.", "values": {"has_imaginary_modes": false, "highest_frequency_cm-1": 572, "optical_frequencies_at_gamma_cm-1": [79, 109, 109, 110, 110, 119, 119, 137, 143, 150, 150, 152, 152, 158, 193, 199, 199, 211, 236, 236, 250, 304, 406, 406, 415, 415, 571], "frequencies_at_zone_boundary_cm-1": {"q = (0, 0, 3/2)": [24, 24, 47, 78, 108, 108, 108, 108, 118, 118, 133, 144, 151, 151, 151, 154, 154, 193, 199, 199, 212, 235, 235, 252, 316, 406, 406, 415, 415, 572], "q = (1/2, 0, 1/2)": [58, 62, 86, 88, 89, 94, 99, 109, 123, 127, 132, 134, 134, 138, 148, 161, 162, 189, 204, 206, 220, 227, 245, 262, 286, 410, 419, 427, 440, 572], "q = (0, 1/2, 1)": [58, 66, 85, 89, 91, 96, 101, 107, 121, 127, 129, 132, 134, 138, 148, 162, 162, 189, 203, 206, 221, 229, 247, 257, 286, 412, 415, 428, 436, 572]}, "dispersion_cm-1": {"(ζ, 0, 0)": {"ζ = 0": [0, 0, 0, 79, 109, 110, 110, 110, 119, 119, 137, 143, 150, 150, 152, 152, 158, 193, 199, 211, 236, 236, 250, 250, 304, 406, 406, 415, 438, 571], "ζ = 3/4*": [42, 53, 68, 75, 104, 106, 112, 112, 118, 118, 131, 132, 144, 145, 148, 150, 159, 193, 207, 209, 214, 238, 246, 252, 294, 409, 412, 421, 430, 572], "ζ = 3/2": [58, 66, 85, 89, 91, 96, 101, 107, 121, 127, 129, 132, 134, 138, 148, 162, 162, 189, 203, 206, 221, 229, 247, 257, 286, 412, 415, 428, 436, 572]}, "(ζ, ζ, 0)": {"ζ = 0": [0, 0, 0, 79, 109, 110, 110, 110, 119, 119, 137, 143, 150, 150, 152, 152, 158, 193, 199, 211, 236, 236, 250, 250, 304, 406, 406, 415, 438, 571], "ζ = 1/3*": [63, 67, 81, 88, 89, 90, 105, 108, 122, 124, 127, 127, 138, 140, 159, 161, 174, 182, 202, 207, 208, 234, 236, 258, 295, 412, 415, 434, 436, 572], "ζ = 1/2": [58, 66, 85, 89, 91, 96, 101, 107, 121, 127, 129, 132, 134, 138, 148, 162, 162, 189, 203, 206, 221, 229, 247, 257, 286, 412, 415, 428, 436, 572]}, "(0, 0, ζ)": {"ζ = 0": [0, 0, 0, 79, 109, 109, 110, 110, 119, 119, 137, 143, 150, 150, 152, 152, 158, 193, 199, 199, 211, 236, 236, 252, 316, 406, 406, 415, 415, 571], "ζ = 3/4*": [17, 17, 32, 79, 108, 108, 109, 109, 119, 119, 135, 144, 150, 150, 153, 153, 154, 193, 199, 199, 211, 235, 235, 252, 316, 406, 406, 415, 415, 572], "ζ = 3/2": [24, 24, 47, 78, 108, 108, 108, 108, 118, 118, 133, 144, 151, 151, 151, 154, 154, 193, 199, 199, 212, 235, 235, 252, 316, 406, 406, 415, 415, 572]}}, "density_of_states": {"bin_width_cm-1": 40, "percent_of_modes": [1, 9, 19, 23, 7, 14, 6, 3, 0, 0, 13, 0, 0, 0, 3]}, "mean_frequency_cm-1": 201, "mean_frequency_by_element_cm-1": {"Sc": 201, "Si": 372, "Se": 144}, "debye_temperature_of_the_mean_frequency_K": 386, "widest_gap_cm-1": 131, "branch_groups": [{"branches": 17, "range_cm-1": [0, 174], "kinetic_energy_percent": {"Se": 85}}, {"branches": 7, "range_cm-1": [182, 262], "kinetic_energy_percent": {"Sc": 60, "Se": 37}}, {"branches": 1, "range_cm-1": [286, 316], "kinetic_energy_percent": {"Si": 42, "Sc": 30, "Se": 28}}, {"branches": 4, "range_cm-1": [406, 440], "kinetic_energy_percent": {"Si": 81, "Se": 16}}, {"branches": 1, "range_cm-1": [571, 572], "kinetic_energy_percent": {"Si": 99}}], "zero_point_energy_meV_per_atom": 37.4, "vibrational_free_energy_meV_per_atom": {"50 K": 37, "100 K": 33, "200 K": 15, "298 K": -13, "600 K": -141, "1000 K": -369}, "vibrational_entropy_J_per_K_mol_atoms": {"50 K": 3.4, "100 K": 10.8, "200 K": 23.1, "298 K": 31.7, "600 K": 48.2, "1000 K": 60.8}, "isochoric_heat_capacity_J_per_K_mol_atoms": {"50 K": 6.9, "100 K": 14.4, "200 K": 20.5, "298 K": 22.6, "600 K": 24.3, "1000 K": 24.7}, "isochoric_specific_heat_at_298_K_J_per_g_K": 0.365, "mean_on_site_force_constant_N_per_m": {"Sc": 119, "Si": 266, "Se": 123}, "rms_displacement_along_one_axis_at_298_K_Å": {"Sc": 0.103, "Si": 0.097, "Se": 0.101}, "rms_displacement_along_one_axis_at_0_K_Å": {"Sc": 0.049, "Si": 0.049, "Se": 0.043}, "rms_displacement_by_axis_at_298_K_Å": {"Sc": {"c": 0.126, "perpendicular to c": 0.09}, "Si": {"c": 0.109, "perpendicular to c": 0.091}, "Se": {"c": 0.115, "perpendicular to c": 0.094}}}, "structure": {"cell": {"a": 6.492, "c": 19.977}, "sites": [["Sc", "6c", 0, 0, 0.1664], ["Si", "6c", 0, 0, 0.4437], ["Se", "18f", -0.0004, 0.34, 0.5857]], "relaxed_in": "r²SCAN+rVV10", "starting_structure": "a guess, made by putting other elements into another crystal's structure, and relaxing or resizing it with learned potentials"}, "ground_state": {"method": "r²SCAN+rVV10", "program": "dft", "energy_above_hull_meV_per_atom": 0, "magnetic_order": "none"}, "notes_on_the_results": {"notes": ["The optical frequencies at Γ are without the shift of the longitudinal modes, which takes none above the highest.", "The zone's boundary is listed only where a wave doubles the cell. The softest mode there has 76% of its kinetic energy on Se and 15% on Sc, and moves the atoms mostly perpendicular to c.", "The displacements are rough, since they rest on long waves that slide layers, chains or molecules past one another."]}, "run_times": {"this_property": ["r²SCAN+rVV10 single point (10 atoms, 128 k-points): 11 s on 4 vCPUs (AMD EPYC).", "r²SCAN+rVV10 single point, 47 runs: from 10 s (10 atoms, 128 k-points) to 44 s (20 atoms, 64 k-points) on 16 vCPUs (AMD EPYC), summing to 20 min.", "r²SCAN DFPT permittivity and Born charges with their ground state (10 atoms, 81 k-points, further k-points of its own for the field's response): 30 s on 16 vCPUs (AMD EPYC).", "phonopy, phonon spectrum and thermal properties from given force constants (10 atoms): 3 s on 4 vCPUs (Intel Xeon).", "phonopy, phonon density of states from given force constants (10 atoms): 2 s on 4 vCPUs (Intel Xeon).", "phonopy, phonon dispersion from given force constants (10 atoms): 1 s on 4 vCPUs (Intel Xeon).", "Together these used 5.4 vCPU-hours."]}}